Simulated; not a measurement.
{"material": "P4/mmm FePt(001) on Fd-3m MgIn₂S₄(100)", "family": "metals on semiconductors and insulators", "design": {"substrate": "MgIn2S4", "film": "FePt", "fit": 1}, "method": "One abrupt interface between two stoichiometric slabs in vacuum, at 0 K, with the film strained to the substrate. Indices are on the axes of each space group's standard setting. Each crystal was relaxed beforehand in r²SCAN+rVV10 in VASP. The learned potential PET-MAD ranked its faces and endings, and with D3 chose the arrangement, and but for magnetic metals and some other magnets set the film's thinning and inner displacements and each slab's far face, which DFT holds as they are. r²SCAN+rVV10 in our DFT code (PAW, 480 eV, dipole correction) relaxed up to 6 Å on each side of the interface, and the same atoms of each slab alone, for up to three pairs of endings. The values are those of the pair with the highest work of separation less the cost of its two cuts, which is the potential's less what the bare slabs gain in DFT. Band edges are those of the unstrained bulk crystals in HSE06, plus any spin–orbit shift from r²SCAN in VASP, lined up by the atoms' potentials in each slab's middle, and followed to the interface along any field there.", "check_against_measurements": {"summary": "The barriers were compared with published measurements on 249 pairs, whatever face was measured and with a pair's two barriers related by its measured gap, and were 0.45 eV off for electrons and 0.53 for holes (root mean square), with the largest misses on wide gaps. Their differences between two substrates under one metal beat predicting none, though for electrons only narrowly without the gaps of over 5 eV, but those between two metals on one substrate didn't: they were 0.44 eV off against 0.38, though 70% of those measured at 0.2 eV or more had the right sign. The works were compared with those of 62 pairs, mostly from liquid drops on ceramics or glass and then raised by 28% (the median by which the solid metals' calculated surface energies exceed their liquids' measured surface tensions), and were 0.76 J/m² too high on average, most of all on nitrides, SiC and diamond, and their differences were worse than predicting none (1.04 against 0.54 J/m²). The dipole is unchecked. Where two metals' barriers were calculated to differ by 0.65 eV or more, the measured difference was typically a third of that, so a ranking of metals is the calculation's, and may not hold in real contacts. The 25 electron barriers that were calculated at 0.6 eV or less, with 1.5 eV or more for holes, were 0.5 eV too low on average. About a fifth of the library was added after this comparison: most of its magnets, ordered alloys and semimetals, every crystal of over 24 atoms, and those with Pr, Nd or a noble gas. Eleven electron barriers with those metals, seven of them Cr's, were then 0.77 eV off, or 0.43 without Cr on BN, which was 2.2 eV too low. Three more were stopped unfinished.", "properties": {"electron barrier": {"bar": "missed, with an error in a change of substrate of 0.63 eV, against a bar of 0.40 and 1.31 for predicting no change", "least_change_taken_as_resolved": "0.65 eV"}, "hole barrier": {"bar": "missed, with an error in a change of substrate of 0.80 eV, against a bar of 0.40 and 1.71 for predicting no change", "least_change_taken_as_resolved": "0.8 eV"}}, "failed": {"a barrier's change between two metals on one substrate": "an error of 0.44 eV, against a bar of 0.40 and 0.38 for predicting no change", "work of separation": "an error in a change of 1.04 J/m², against a bar of 0.45 and 0.54 for predicting no change"}}, "known_limit": "Against measurements of liquid metals on crystals with a gap, this method's works of separation did worse than predicting no change. They are those of ideal, clean faces, and can be many times the measured ones, above all on diamond, SiC and nitrides. Our DFT code often warns that a k-mesh, which is shifted off Γ, lacks the crystal's symmetry. For 107 bulk crystals with that warning, the HSE06 gaps were within 0.1 eV of VASP's. Its effect on the slabs is untested.", "warnings": ["Nothing tests how far the two crystals would react in time, or whether this interface could be grown. Other faces, endings or oxygen contents can give very different values."], "caution": "Some of these results are doubtful; see the notes after them.", "substrate": {"formula": "MgIn2S4", "space_group": "Fd-3m", "lattice_lengths_A": [10.764, 10.764, 10.764], "face": "(100)", "cells_in_the_ending": 1, "outer_planes_before_relaxing": "InS₂, Mg at 1.4 Å, In₂S₄ at 2.8 Å (the cut goes through a plane of In₂S₄, and leaves it partly filled, with InS₂)", "on_the_relaxed_bare_face": "each element's outermost atom lies at a depth of 0.0 Å for S, 1.0 Å for In and 1.6 Å for Mg", "hse06_gap_eV": 2.73, "r2scan_rvv10_gap_without_spin_orbit_coupling_eV": 2.16, "spin_orbit_coupling_included": true, "bare_ionisation_energy_eV": 7.48, "bare_electron_affinity_eV": 4.75}, "film": {"formula": "FePt", "space_group": "P4/mmm", "lattice_lengths_A": [2.727, 2.727, 3.709], "face": "(001)", "cells_in_the_ending": 1, "outer_planes_before_relaxing": "Fe, Pt at 1.9 Å", "on_the_relaxed_bare_face": "each element's outermost atom lies at a depth of 0.0 Å for Fe and 1.8 Å for Pt", "note": "The lattice lengths are the unstrained crystal's, and the bare levels the strained film's.", "bare_work_function_eV": 4.58}, "fit": "8 cells of FePt(001) on 1 of MgIn₂S₄(100), with [1-10] along [011], in 57.9 Å² and 113 atoms; the film is strained by −1.3% and −1.3% in the plane and +1.5% along its normal", "values": {"electron_barrier_eV": 0.39, "hole_barrier_eV": 2.34, "work_of_separation_J_per_m2": 2.13, "shortest_distance_across_A": 2.3, "interface_dipole_eV": -0.56}, "standard_errors": {}, "definitions": {"electron_barrier_eV": "The substrate's conduction edge less the Fermi level.", "hole_barrier_eV": "The Fermi level less the substrate's valence edge.", "work_of_separation_J_per_m2": "The energy to part the interface into two relaxed slabs, with the film still strained.", "shortest_distance_across_A": "The shortest distance between an atom of the substrate and one of the film.", "interface_dipole_eV": "How far joining raises the film's levels against the substrate's, from where a common vacuum level puts them."}, "search": ["the learned potential PET-MAD, with D3's dispersion, relaxed 32 placings of 2 pairs of endings, and has a work of separation of 2.86 J/m² for this one", "MgIn₂S₄ ends, before relaxing and in one cell of its face, in InS₂, Mg at 1.4 Å, In₂S₄ at 2.8 Å (the cut goes through a plane of In₂S₄, and leaves it partly filled, with InS₂)", "FePt ends, before relaxing and in one cell of its face, in Fe, Pt at 1.9 Å", "the potential has no spin, and was given Cr in place of Fe", "in the search, ferromagnetic FePt kept its bulk's structure throughout"], "other_endings": ["in the same DFT with FePt ending in Pt, Fe at 1.9 Å, which ranks 0.64 J/m² behind: electron barrier 0.42 eV, hole barrier 2.30 eV, dipole −0.02 eV and work of separation 1.40 J/m², with a bare work function of 5.15 eV for FePt and Pt–S nearest across (its joined cell's furthest atom, of In, moved 0.95 Å; less sure, for a rearranged bare slab)"], "bonding": "shortest distance across 2.30 Å (Fe–S, the film's atom first); contacts within 1.17 times their covalent radii and 0.7 Å of both atoms' shortest: Fe–S 13.8 per nm² at 2.30–2.60 Å, Fe–In 6.9 per nm² at 2.67–2.78 Å, Fe–Mg 3.5 per nm² at 2.78–3.12 Å", "structure": {"cell_A": [[7.612, 0.0, 0.0], [0.0, 7.612, 0.0], [0.0, 0.0, 48.0]], "symbols": "S In S Mg S S In In S S Mg S S In In S S Mg S S In In S S Mg S S In In S S Mg S S In In S S Mg S S In In S S Mg S In S Pt Fe Pt Fe Pt Fe Pt Fe Pt Fe Pt Fe Pt Fe Pt Fe Pt Fe Pt Fe Pt Fe Pt Fe Pt Fe Pt Fe Pt Fe Pt Fe Pt Fe Pt Fe Pt Fe Pt Fe Pt Fe Pt Fe Pt Fe Pt Fe Pt Fe Pt Fe Pt Fe Pt Fe Pt Fe Pt Fe Pt Fe Pt Fe", "substrate_atoms": 49, "positions_from_the_learned_potential_A": [[5.64, 0.52, 7.06], [3.84, 1.77, 7.83], [2.02, 3.24, 7.51], [6.57, 0.06, 9.2], [3.93, 5.58, 9.95], [3.9, 1.94, 10.36], [1.96, 3.84, 9.95], [5.65, 3.88, 10.56], [7.51, 2.09, 10.31], [7.6, 5.63, 10.2], [3.84, 7.39, 11.6], [5.9, 3.85, 13.04], [1.86, 3.84, 12.69], [0.11, 5.74, 12.89], [0.07, 1.94, 12.89], [1.84, 0.02, 12.97], [5.88, 7.59, 12.97], [3.81, 3.81, 14.24], [0.0, 1.8, 15.52], [0.0, 5.81, 15.52], [5.71, -0.0, 15.59], [1.9, -0.0, 15.59], [3.81, 5.81, 15.66], [3.81, 1.8, 15.66], [7.61, 3.81, 16.94], [2.01, -0.0, 18.21], [5.61, -0.0, 18.21], [3.81, 1.9, 18.28], [3.81, 5.71, 18.28], [5.61, 3.81, 18.35], [2.01, 3.81, 18.35], [0.0, 0.0, 19.63], [3.8, 5.62, 20.92], [3.81, 2.03, 20.91], [1.9, 3.81, 20.97], [5.67, 3.84, 20.95], [7.58, 2.04, 21.0], [7.6, 5.59, 21.04], [4.02, 0.03, 22.29], [5.73, 3.83, 23.65], [1.72, 3.73, 23.65], [7.52, 5.69, 23.62], [7.49, 1.86, 23.53], [1.81, 7.6, 23.49], [5.87, 7.6, 23.94], [3.69, 4.14, 25.14], [0.32, 5.47, 26.37], [2.46, 7.39, 25.82], [4.38, 1.88, 26.35], [0.46, 5.53, 40.94], [0.46, 7.44, 39.06], [0.46, 5.53, 37.18], [0.46, 7.44, 35.3], [0.46, 5.53, 33.42], [0.46, 7.44, 31.53], [0.46, 5.53, 29.65], [0.46, 7.44, 27.77], [4.27, 5.53, 40.94], [4.27, 7.44, 39.06], [4.27, 5.53, 37.18], [4.27, 7.44, 35.3], [4.27, 5.53, 33.42], [4.27, 7.44, 31.53], [4.27, 5.53, 29.65], [4.27, 7.44, 27.77], [6.17, 3.63, 40.94], [6.17, 5.53, 39.06], [6.17, 3.63, 37.18], [6.17, 5.53, 35.3], [6.17, 3.63, 33.42], [6.17, 5.53, 31.53], [6.17, 3.63, 29.65], [6.17, 5.53, 27.77], [0.46, 1.73, 40.94], [0.46, 3.63, 39.06], [0.46, 1.73, 37.18], [0.46, 3.63, 35.3], [0.46, 1.73, 33.42], [0.46, 3.63, 31.53], [0.46, 1.73, 29.65], [0.46, 3.63, 27.77], [2.37, 3.63, 40.94], [2.37, 5.53, 39.06], [2.37, 3.63, 37.18], [2.37, 5.53, 35.3], [2.37, 3.63, 33.42], [2.37, 5.53, 31.53], [2.37, 3.63, 29.65], [2.37, 5.53, 27.77], [4.27, 1.73, 40.94], [4.27, 3.63, 39.06], [4.27, 1.73, 37.18], [4.27, 3.63, 35.3], [4.27, 1.73, 33.42], [4.27, 3.63, 31.53], [4.27, 1.73, 29.65], [4.27, 3.63, 27.77], [6.17, 7.44, 40.94], [6.17, 1.73, 39.06], [6.17, 7.44, 37.18], [6.17, 1.73, 35.3], [6.17, 7.44, 33.42], [6.17, 1.73, 31.53], [6.17, 7.44, 29.65], [6.17, 1.73, 27.77], [2.37, 7.44, 40.94], [2.37, 1.73, 39.06], [2.37, 7.44, 37.18], [2.37, 1.73, 35.3], [2.37, 7.44, 33.42], [2.37, 1.73, 31.53], [2.37, 7.44, 29.65], [2.37, 1.73, 27.77]], "relaxed_positions_A": [[5.64, 0.52, 7.06], [3.84, 1.77, 7.83], [2.02, 3.24, 7.51], [6.57, 0.06, 9.2], [3.93, 5.58, 9.95], [3.9, 1.94, 10.36], [1.96, 3.84, 9.95], [5.65, 3.88, 10.56], [7.51, 2.09, 10.31], [7.6, 5.63, 10.2], [3.84, 7.39, 11.6], [5.9, 3.85, 13.04], [1.86, 3.84, 12.69], [0.11, 5.74, 12.89], [0.07, 1.94, 12.89], [1.84, 0.02, 12.97], [5.88, 7.59, 12.97], [3.81, 3.81, 14.24], [0.0, 1.8, 15.52], [0.0, 5.81, 15.52], [5.71, 0.0, 15.59], [1.9, 0.0, 15.59], [3.81, 5.81, 15.66], [3.81, 1.8, 15.66], [7.61, 3.81, 16.94], [2.01, 0.0, 18.21], [5.61, 0.0, 18.21], [3.81, 1.9, 18.28], [3.81, 5.71, 18.28], [5.61, 3.81, 18.35], [2.01, 3.81, 18.35], [0.0, 0.0, 19.63], [3.8, 5.63, 20.92], [3.81, 2.03, 20.9], [1.91, 3.82, 21.0], [5.69, 3.84, 20.97], [7.59, 2.03, 20.99], [7.61, 5.6, 21.04], [4.0, 0.04, 22.32], [5.75, 3.8, 23.62], [1.75, 3.73, 23.64], [7.53, 5.68, 23.67], [7.52, 1.84, 23.54], [1.81, 7.6, 23.52], [5.87, 7.59, 23.93], [3.74, 4.1, 25.15], [0.21, 5.44, 26.32], [2.42, 7.36, 25.9], [4.32, 1.9, 26.29], [0.42, 5.48, 40.9], [0.42, 7.38, 39.02], [0.42, 5.48, 37.14], [0.42, 7.38, 35.26], [0.42, 5.48, 33.38], [0.42, 7.4, 31.49], [0.42, 5.49, 29.62], [0.32, 7.45, 27.73], [4.22, 5.48, 40.9], [4.22, 7.38, 39.02], [4.22, 5.48, 37.14], [4.22, 7.38, 35.26], [4.22, 5.48, 33.38], [4.22, 7.37, 31.51], [4.22, 5.48, 29.63], [4.33, 7.37, 27.76], [6.13, 3.58, 40.9], [6.13, 5.48, 39.02], [6.13, 3.58, 37.14], [6.13, 5.48, 35.26], [6.13, 3.58, 33.38], [6.14, 5.48, 31.5], [6.13, 3.58, 29.59], [6.01, 5.46, 27.76], [0.42, 1.68, 40.9], [0.42, 3.58, 39.02], [0.42, 1.68, 37.14], [0.42, 3.58, 35.26], [0.42, 1.68, 33.38], [0.41, 3.57, 31.5], [0.41, 1.68, 29.56], [0.47, 3.55, 27.74], [2.32, 3.58, 40.9], [2.32, 5.48, 39.02], [2.32, 3.58, 37.14], [2.32, 5.48, 35.26], [2.32, 3.58, 33.38], [2.31, 5.49, 31.5], [2.31, 3.58, 29.65], [2.43, 5.37, 27.68], [4.22, 1.68, 40.9], [4.22, 3.58, 39.02], [4.22, 1.68, 37.14], [4.22, 3.58, 35.26], [4.22, 1.68, 33.38], [4.23, 3.59, 31.51], [4.22, 1.67, 29.69], [4.18, 3.58, 27.85], [6.13, 7.38, 40.9], [6.13, 1.68, 39.02], [6.13, 7.38, 37.14], [6.13, 1.68, 35.26], [6.13, 7.38, 33.38], [6.16, 1.67, 31.5], [6.13, 7.38, 29.62], [6.15, 1.67, 27.75], [2.32, 7.38, 40.9], [2.32, 1.68, 39.02], [2.32, 7.38, 37.14], [2.32, 1.68, 35.26], [2.32, 7.38, 33.38], [2.29, 1.67, 31.49], [2.32, 7.38, 29.54], [2.29, 1.77, 27.75]], "largest_force_eV_per_A": 0.066}, "notes_on_the_results": {"warnings": ["MgIn₂S₄'s bare levels, and so the dipole, are those of its partly filled plane, and may be far from a real surface's. So may the line-up, where the crystals hardly bond.", "Alone, the slab of MgIn₂S₄ has rearranged, moving an atom of S by 1.9 Å. Its bare levels are that slab's, and the work is measured against it."]}, "run_times": ["structure search with the learned potential PET-MAD and D3 (113 atoms): 245 s on 16 vCPUs (AMD EPYC).", "r²SCAN+rVV10 potentials and edges of a bulk crystal in our DFT code (14 atoms): 9 s on 16 vCPUs (AMD EPYC).", "HSE06 band edges of a bulk crystal in our DFT code (14 atoms): 21 s on 16 vCPUs (Intel Xeon).", "r²SCAN+rVV10 relaxation of a slab in our DFT code, 5 runs (49 to 113 atoms): 61 to 1,304 s each on 16 vCPUs (AMD EPYC, Intel Xeon).", "r²SCAN+rVV10 single point of a slab in our DFT code, 4 runs (49 to 113 atoms): 28 to 922 s each on 16 vCPUs (AMD EPYC, Intel Xeon).", "r²SCAN+rVV10 single point of a slab in our DFT code (113 atoms): 230 s on 60 vCPUs (AMD EPYC).", "r²SCAN+rVV10 single point of a slab in our DFT code, with no result as it stopped with an error, 2 runs: 428 to 590 s each on 16 vCPUs (Intel Xeon)."]}